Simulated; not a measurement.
{"subject": "Diffusion of Sb in place of Si, with one Si vacancy, along the coincidence interface of tetragonal WSi2(110) with Ti-terminated TiN(111)", "series": ["Vacancies, alone or with a guest, diffusing along the coincidence interface of tetragonal WSi2(110) with Ti-terminated TiN(111), in which the moving element changes", "Diffusion of Sb in place of Si, with one Si vacancy, along interfaces of WSi2 (C11b), in which the liner or cap changes"], "method": "Plane-wave PAW r²SCAN, at a cutoff of 510 eV, with no spin–orbit coupling, zero-point energy, tunnelling or entropy. The periodic cell has 135 sites and one defect, 9.0 Å from its images. Its size is fixed, as are the atoms at its second interface, 13.6 Å away through the WSi2 and 9.6 Å on the other side. The perfect crystal's cell has 81 sites, and meshes that are about as dense. The perfect crystal's lowest form was also relaxed in r²SCAN in a cell of 432 sites. That changes its lowest energy by -0.38 eV in r²SCAN, -0.32 eV in PBEsol and -0.31 eV in RPBE, and the segregation energies count from there. The perfect crystal's barriers are still the smaller cell's. A learned potential proposed the defect's forms and the hops between them, some of several atoms at once, from 4.5 Å into the WSi2, where heights are negative, to 1.0 Å beyond the interface. The guest wasn't tried on the sites of the TiN or inside that, where it may lie lower. An optimiser of ours then relaxed on r²SCAN's forces the forms that might be lowest, and the forms and saddles of the lowest routes, aiming at 0.03 eV/Å, on 6 k-points and with a Gaussian smearing of 0.25 eV. Those runs had no spin. It passed by those of the host's hops that the potential, corrected by the case's DFT results, put about 0.3 eV or more under their route's top. For some lesser hop it found only a path that stays under the route's top, and no saddle. Hops in which atoms pass from site to site in a ring round the cell, or that take an antisite about half its width from the rest of the defect, were left out. Each relaxed hop was traced from end to end, in steps that move no atom by more than about 1 Å, so a short one may have no points but its ends and its top. No frequencies were calculated. Each energy is a single point on 35 k-points, with a search for lower electronic states, extrapolated from a smearing of 0.15 eV. There the program solves a few k-points and interpolates to the rest, and the search's trials take a coarser mesh. The other methods are such single points on r²SCAN's deciding structures, on 35 k-points, scaled to their own volume of WSi2: PBEsol (480 eV, lengths × 0.9988) and RPBE (480 eV, lengths × 1.011). Lengths, charges and moments are r²SCAN's. A route is a chain of hops that carries Sb on without end, at least partly along the named direction, and its migration barrier is its highest point over that defect's lowest form. A guest and its vacancy or extra atom travel together, within about half the cell's width, so routes on which they part are left out. Of the host's atoms only Si was sent from site to site, so forms and routes with antisites weren't sought, though any that turned up count. They could raise or lower the barrier. Each migration barrier counts from the lowest state in its own cell, so where the interface binds the mover it can have a higher one than the crystal and still carry more.", "known_errors": "In random cases without a gap, a second search, twice as hard and on another potential, changed the easiest direction's value by 0.03 eV on average (2% of the mean value), and by over 0.1 eV in 4 of 32, and the other direction's by 0.02 eV on average (1% of the mean value), and by over 0.1 eV in 3 of 32. In tests, mostly of metals' grain boundaries, a new search in a cell of about twice the area changed the easiest direction's value by 0.15 eV on average (8% of the mean value), and by over 0.1 eV in 7 of 12, and the other direction's by 0.13 eV on average (6% of the mean value), and by over 0.1 eV in 3 of 11. One ordered boundary or interface at 0 K isn't a real one, which is more disordered and has many routes. In MoSi2 and WSi2 a defect's energy can converge slowly with the cell's size. So a weak binding's sign may differ at a lower coverage. ", "lab_check": "This sort missed its lab check, of activation energies along wires' interfaces. Differences between liners or caps were off by 0.39 eV, or 128% of their measured size. Real liners and caps are often amorphous, and ours are crystals.", "clean_interface": {"method": "r²SCAN", "surface_cells_of_wire_and_partner": [4, 9], "angle_between_their_shortest_lattice_vectors_deg": 0.2, "wire_strain_percent": 0, "partner_principal_strains_percent": [1.2, 0.4], "wire_thickness_A": 13.6, "partner_thickness_A": 9.6, "wire_atoms_in_a_full_layer": 12, "wire_atoms_added_at_the_interface": 0, "wires_outer_layers": [{"atoms": 12, "spacing_from_the_partners_first_layer_A": 2.34}], "pairs_across_the_interface": {"Si-N": {"shortest_A": 3.49}, "Si-Ti": {"shortest_A": 2.46, "within_3.25_A": {"pairs_per_nm2": 19.7, "mean_A": 2.66}}, "W-N": {"shortest_A": 3.62}, "W-Ti": {"shortest_A": 2.55, "within_3.86_A": {"pairs_per_nm2": 26.8, "mean_A": 3.32}}}, "work_of_separation_J_m2": 4.49, "work_of_parting_one_layer_within_the_wire_J_m2": 4.3, "found_by": "learned potentials' searches over translations and the number of the wire's formula units, with the lowest forms relaxed in r²SCAN. The orientation and termination were chosen, and the interface was kept sharp."}, "in_the_perfect_crystal": [{"defect": "Sb in place of Si, with one Si vacancy", "searched": {"PET-MAD": {"starts": 42, "forms": 11, "paths": 14}, "r²SCAN": {"forms": 3, "paths": 2}}, "forms": [{"form": "A", "Sb": {"neighbours_A": {"W": [2.65, 2.65, 2.65, 2.65, 2.78], "Si": [2.78, 2.78, 2.78, 2.78, 3.23, 3.23, 3.23, 3.23]}, "next_atom_beyond_those_A": 3.99, "Voronoi_volume_A3": 16.4, "from_the_nearest_Si_site_A": 0.17, "Bader_charge_e": -0.1}, "emptiest_Si_site_before_it_was_emptied": {"neighbours_A": {"Si": [2.58, 2.63, 2.63, 2.63, 2.63, 3.21, 3.21, 3.21, 3.21], "W": [2.61, 2.61, 2.61, 2.61, 2.61]}, "next_atom_beyond_those_A": 4.12, "Voronoi_volume_A3": 13.4}, "nearest_atom_to_that_site_now_A": 2.41, "Sb_to_that_A": 2.41, "over_the_lowest_form_eV": {"r²SCAN": 0.0}}, {"form": "B", "Sb": {"neighbours_A": {"W": [2.61, 2.62, 2.73, 2.73, 2.87], "Si": [2.66, 2.67, 2.76, 2.82, 3.02, 3.02, 3.37, 3.37]}, "next_atom_beyond_those_A": 4.0, "Voronoi_volume_A3": 16.2, "from_the_nearest_Si_site_A": 0.25, "Bader_charge_e": 0.01}, "emptiest_Si_site_before_it_was_emptied": {"neighbours_A": {"Si": [2.58, 2.63, 2.63, 2.63, 2.63, 3.21, 3.21, 3.21, 3.21], "W": [2.61, 2.61, 2.61, 2.61, 2.61]}, "next_atom_beyond_those_A": 4.12, "Voronoi_volume_A3": 13.4}, "nearest_atom_to_that_site_now_A": 2.38, "Sb_to_that_A": 2.38, "over_the_lowest_form_eV": {"r²SCAN": 0.13}}, {"form": "C", "Sb": {"neighbours_A": {"W": [2.65, 2.67, 2.67, 2.71, 2.71], "Si": [2.68, 2.68, 2.7, 2.74, 2.74, 3.23, 3.23, 3.34]}, "next_atom_beyond_those_A": 4.02, "Voronoi_volume_A3": 14.7, "from_the_nearest_Si_site_A": 0.07, "Bader_charge_e": -0.09}, "emptiest_Si_site_before_it_was_emptied": {"neighbours_A": {"Si": [2.58, 2.63, 2.63, 2.63, 2.63, 3.21, 3.21, 3.21, 3.21], "W": [2.61, 2.61, 2.61, 2.61, 2.61]}, "next_atom_beyond_those_A": 4.12, "Voronoi_volume_A3": 13.4}, "nearest_atom_to_that_site_now_A": 2.45, "Sb_to_that_A": 3.15, "over_the_lowest_form_eV": {"r²SCAN": 0.65}}], "main_hops": [{"hop": 1, "between_forms": ["B", "B"], "atoms_that_move_A": [["Sb", 2.14]], "Sb_at_the_top": {"neighbours_A": {"W": [2.47, 2.47], "Si": [2.72, 2.72, 2.72, 2.72]}, "next_atom_beyond_those_A": 3.22, "Voronoi_volume_A3": 17.8, "Bader_charge_e": 0.12}, "top_over_its_two_ends_eV": {"r²SCAN": [0.83, 0.83]}, "top_over_the_lowest_form_eV": {"r²SCAN": 0.96}}, {"hop": 2, "between_forms": ["B", "C"], "atoms_that_move_A": [["Si", 2.43]], "Si_at_the_top": {"neighbours_A": {"Si": [2.35, 2.45], "W": [2.38, 2.46, 2.67], "Sb": [2.81]}, "next_atom_beyond_those_A": 3.04, "Voronoi_volume_A3": 16.4, "Bader_charge_e": 0.01}, "top_over_its_two_ends_eV": {"r²SCAN": [0.93, 0.42]}, "top_over_the_lowest_form_eV": {"r²SCAN": 1.06}}], "lowest_route_in_any_direction": {"hops_in_a_repeat": 10, "repeat_A": 4.54, "highest_hop": 2, "migration_barrier_eV": {"r²SCAN": 1.06, "PBEsol": 1.06, "RPBE": 0.98}}}], "at_the_interface": [{"defect": "Sb in place of Si, with one Si vacancy", "searched": {"PET-MAD": {"starts": 178, "forms": 128, "paths": 185}, "r²SCAN": {"forms": 15, "paths": 8, "further_tops_looked_at": 9}}, "forms": [{"form": "A", "Sb": {"height_A": -1.02, "neighbours_A": {"W": [2.62, 2.62, 2.7, 2.94], "Ti": [2.72, 2.72, 3.07], "Si": [2.86, 2.86, 2.92]}, "next_atom_beyond_those_A": 3.34, "Voronoi_volume_A3": 17.0, "from_the_nearest_Si_site_A": 0.25, "Bader_charge_e": -0.63}, "emptiest_Si_site_before_it_was_emptied": {"height_A": -1.39, "neighbours_A": {"Ti": [2.46], "W": [2.46, 2.59, 2.64, 2.64], "Si": [2.47, 2.56, 2.56, 2.58, 3.05, 3.05]}, "next_atom_beyond_those_A": 3.96, "Voronoi_volume_A3": 13.0}, "nearest_atom_to_that_site_now_A": 2.3, "Sb_to_that_A": 2.34, "over_the_lowest_form_eV": {"r²SCAN": 0.0}}, {"form": "B", "Sb": {"height_A": -0.99, "neighbours_A": {"W": [2.67, 2.71, 2.74, 2.76], "Ti": [2.73, 2.74, 3.29], "Si": [2.86, 2.87, 2.91, 2.94, 3.19]}, "next_atom_beyond_those_A": 3.47, "Voronoi_volume_A3": 16.4, "from_the_nearest_Si_site_A": 0.31, "Bader_charge_e": -0.5}, "emptiest_Si_site_before_it_was_emptied": {"height_A": -1.39, "neighbours_A": {"Ti": [2.46], "W": [2.46, 2.59, 2.64, 2.64], "Si": [2.47, 2.56, 2.56, 2.58, 3.05, 3.05]}, "next_atom_beyond_those_A": 3.96, "Voronoi_volume_A3": 13.0}, "nearest_atom_to_that_site_now_A": 1.99, "Sb_to_that_A": 4.51, "over_the_lowest_form_eV": {"r²SCAN": 0.27}}, {"form": "C", "Sb": {"height_A": -1.01, "neighbours_A": {"W": [2.63, 2.67, 2.84, 2.86], "Ti": [2.69, 2.77], "Si": [2.73, 2.82, 2.83]}, "next_atom_beyond_those_A": 3.17, "Voronoi_volume_A3": 17.4, "from_the_nearest_Si_site_A": 0.27, "Bader_charge_e": -0.46}, "emptiest_Si_site_before_it_was_emptied": {"height_A": -1.09, "neighbours_A": {"W": [2.58, 2.61, 2.64, 2.67], "Si": [2.59, 2.6, 2.68, 2.69], "Ti": [2.71, 2.71]}, "next_atom_beyond_those_A": 3.25, "Voronoi_volume_A3": 14.2}, "nearest_atom_to_that_site_now_A": 2.28, "Sb_to_that_A": 2.47, "over_the_lowest_form_eV": {"r²SCAN": 0.92}}, {"form": "D", "Sb": {"height_A": -1.19, "neighbours_A": {"W": [2.63, 2.68, 2.7, 2.73], "Si": [2.66, 2.7, 2.75, 3.12, 3.18], "Ti": [2.81, 2.86]}, "next_atom_beyond_those_A": 3.47, "Voronoi_volume_A3": 16.5, "from_the_nearest_Si_site_A": 0.12, "Bader_charge_e": -0.4}, "emptiest_Si_site_before_it_was_emptied": {"height_A": -3.43, "neighbours_A": {"W": [2.57, 2.6, 2.61, 2.63, 2.63], "Si": [2.6, 2.62, 2.63, 2.63, 2.68, 3.06, 3.22, 3.23, 3.27]}, "next_atom_beyond_those_A": 4.02, "Voronoi_volume_A3": 13.5}, "nearest_atom_to_that_site_now_A": 2.46, "Sb_to_that_A": 2.57, "over_the_lowest_form_eV": {"r²SCAN": 1.73}}, {"form": "E", "Sb": {"height_A": -1.07, "neighbours_A": {"W": [2.67, 2.69, 2.69, 2.75], "Si": [2.68, 2.69, 2.76, 2.78], "Ti": [2.75, 2.77]}, "next_atom_beyond_those_A": 3.36, "Voronoi_volume_A3": 15.5, "from_the_nearest_Si_site_A": 0.1, "Bader_charge_e": -0.48}, "emptiest_Si_site_before_it_was_emptied": {"height_A": -3.38, "neighbours_A": {"W": [2.57, 2.59, 2.61, 2.61, 2.66], "Si": [2.58, 2.62, 2.62, 2.67, 2.69, 3.24, 3.24, 3.25, 3.25]}, "next_atom_beyond_those_A": 4.08, "Voronoi_volume_A3": 13.6}, "nearest_atom_to_that_site_now_A": 2.47, "Sb_to_that_A": 3.19, "over_the_lowest_form_eV": {"r²SCAN": 2.02}}], "main_hops": [{"hop": 1, "between_forms": ["B", "C"], "atoms_that_move_A": [["Sb", 2.31], ["Si", 2.07]], "Sb_at_the_top": {"height_A": -0.88, "neighbours_A": {"W": [2.5, 2.55], "Ti": [2.57, 2.88], "Si": [2.82, 2.93]}, "next_atom_beyond_those_A": 3.3, "Voronoi_volume_A3": 19.1, "Bader_charge_e": -0.44}, "top_over_its_two_ends_eV": {"r²SCAN": [1.53, 0.87]}, "top_over_the_lowest_form_eV": {"r²SCAN": 1.79}}, {"hop": 2, "between_forms": ["D", "E"], "atoms_that_move_A": [["Si", 2.44]], "Si_at_the_top": {"height_A": -3.83, "neighbours_A": {"W": [2.36, 2.4], "Si": [2.37, 2.41]}, "next_atom_beyond_those_A": 2.88, "Voronoi_volume_A3": 16.8, "Bader_charge_e": 0.05}, "top_over_its_two_ends_eV": {"r²SCAN": [0.9, 0.61]}, "top_over_the_lowest_form_eV": {"r²SCAN": 2.63}}], "lowest_route_along_[-111]": {"hops_in_a_repeat": 18, "repeat_A": {"[-111]": 4.57, "the normal to [-111]": 7.85}, "highest_hop": 2, "migration_barrier_eV": {"r²SCAN": 2.63, "PBEsol": 2.62, "RPBE": 2.44}}, "lowest_route_along_the_normal_to_[-111]": {"hops_in_a_repeat": 18, "repeat_A": {"[-111]": 4.57, "the normal to [-111]": 7.85}, "highest_hop": 2, "migration_barrier_eV": {"r²SCAN": 2.63, "PBEsol": 2.62, "RPBE": 2.44}}}], "result": {"in the perfect crystal": {"migration_barrier_eV": {"r²SCAN": 1.06, "PBEsol": 1.06, "RPBE": 0.98}}, "along [-111]": {"migration_barrier_eV": {"r²SCAN": 2.63, "PBEsol": 2.62, "RPBE": 2.44}}, "along the normal to [-111]": {"migration_barrier_eV": {"r²SCAN": 2.63, "PBEsol": 2.62, "RPBE": 2.44}}, "segregation_energy_eV_negative_if_bound": {"r²SCAN": -1.11, "PBEsol": -1.08, "RPBE": -1.0}, "easiest_top_over_the_lowest_state_in_the_perfect_crystal_eV": {"r²SCAN": 1.52, "PBEsol": 1.53, "RPBE": 1.44}, "easiest_direction_less_the_perfect_crystal_eV": {"r²SCAN": 1.57, "PBEsol": 1.56, "RPBE": 1.46}, "agreement": "The methods agree on the sign. In r²SCAN, PBEsol and RPBE the migration barrier is higher along the interface. They span 0.11 eV, or 7% of the largest.", "with_the_segregation_energy_counted": {"about": "That difference plus the segregation energy is the change in the activation energy of the flux that this defect carries, while it's dilute and in equilibrium with the perfect crystal. A strongly bound one soon fills its sites, and then gains less. Another defect may carry more.", "easiest_direction_less_the_perfect_crystal_eV": {"r²SCAN": 0.46, "PBEsol": 0.47, "RPBE": 0.46}, "agreement": "The methods agree on the sign. In r²SCAN, PBEsol and RPBE that flux has a higher activation energy along the interface. They span 0.01 eV, or 2% of the largest."}, "log10_rates": {"about": "The common logarithm of (kT/h) exp(−E/kT), per second, with that migration barrier as E. The prefactor is assumed, and entropies and correlation are left out, so it may be off by a few powers of ten. It's for a defect that is already there.", "at_100_C": {"easiest direction": {"r²SCAN": -22.6, "PBEsol": -22.5, "RPBE": -20.1, "spread": 2.5}, "perfect crystal": {"r²SCAN": -1.4, "PBEsol": -1.4, "RPBE": -0.3, "spread": 1.1}}, "at_400_C": {"easiest direction": {"r²SCAN": -6.5, "PBEsol": -6.5, "RPBE": -5.1, "spread": 1.4}, "perfect crystal": {"r²SCAN": 5.2, "PBEsol": 5.2, "RPBE": 5.8, "spread": 0.6}}}}, "structures": {"of": "Sb in place of Si, with one Si vacancy, at the interface, relaxed in r²SCAN", "cell_A": [[9.0291, 0.0, 0.0], [4.4596, 7.8509, 0.0], [1.1133, 0.648, 23.2139]], "interface_at_z_A": 11.61, "symbols": "W W W W N N N N N N N N N Ti Ti Ti Ti Ti Ti Ti Ti Ti Si Si Si Si Si Si Si Si W W W W W W W W W W W W W W W W W W W W Ti Ti Ti Ti Ti Ti Ti Ti Ti N N N N N N N N N Ti Ti Ti Ti Ti Ti Ti Ti Ti N N N N N N N N N Ti Ti Ti Ti Ti Ti Ti Ti Ti Si Si Si Si Si Si Si Si Si Si Si Si Si Si Si Si Si Si Si Si Si Si Si Si Si Si Si Si Si Si Si Si Si Si Si Si Si Si Sb", "lowest_form_A": [[2.15, 1.26, 22.36], [6.65, 1.26, 22.34], [4.37, 5.17, 22.34], [8.89, 5.18, 22.28], [10.4, 6.06, 18.76], [7.42, 0.82, 18.83], [8.9, 3.42, 18.77], [4.37, 6.05, 18.83], [1.39, 0.82, 18.82], [2.88, 3.44, 18.83], [7.36, 6.06, 18.77], [4.41, 0.82, 18.83], [5.9, 3.44, 18.82], [8.89, 5.18, 19.73], [10.36, 7.77, 19.97], [7.42, 2.59, 19.98], [11.87, 5.18, 19.97], [13.38, 7.79, 20.06], [10.4, 2.57, 19.94], [5.91, 5.18, 19.98], [7.37, 7.78, 19.94], [4.42, 2.57, 20.03], [4.37, 2.55, 22.5], [11.16, 3.83, 22.22], [8.94, 2.5, 22.19], [6.61, 3.85, 22.22], [6.58, 6.55, 22.19], [13.4, 7.81, 22.52], [11.2, 6.52, 22.19], [8.84, 7.82, 22.22], [6.64, 6.49, 1.34], [11.13, 6.49, 1.37], [4.42, 2.58, 1.37], [8.92, 2.57, 1.34], [7.78, 4.53, 3.61], [3.26, 4.53, 3.62], [5.55, 0.61, 3.62], [1.03, 0.61, 3.63], [8.92, 2.58, 5.88], [4.41, 2.57, 5.89], [11.16, 6.5, 5.89], [6.64, 6.49, 5.88], [1.06, 0.62, 8.05], [5.55, 0.62, 8.18], [3.28, 4.53, 8.18], [7.76, 4.52, 8.12], [6.74, 6.37, 10.4], [11.08, 6.46, 10.39], [4.42, 2.58, 10.44], [8.86, 2.72, 10.4], [4.4, 2.56, 13.0], [5.86, 5.15, 12.73], [7.39, 7.78, 12.8], [7.37, 2.56, 12.73], [8.87, 5.17, 12.71], [10.39, 7.81, 12.79], [10.41, 2.59, 12.8], [11.92, 5.18, 12.78], [13.37, 7.78, 12.6], [5.92, 1.68, 13.97], [7.38, 4.3, 13.89], [8.89, 6.92, 13.9], [8.91, 1.68, 13.89], [10.4, 4.32, 13.91], [11.9, 6.93, 13.89], [2.88, 1.68, 13.97], [4.38, 4.32, 13.97], [5.85, 6.92, 13.89], [4.4, 0.79, 15.17], [5.92, 3.45, 15.16], [7.38, 6.04, 15.07], [7.42, 0.82, 15.11], [8.89, 3.44, 15.07], [10.38, 6.05, 15.08], [1.39, 0.82, 15.11], [2.85, 3.44, 15.17], [4.37, 6.06, 15.11], [10.4, 7.8, 16.36], [7.41, 2.55, 16.36], [8.89, 5.18, 16.33], [13.38, 7.8, 16.36], [10.4, 2.54, 16.36], [11.91, 5.2, 16.36], [7.35, 7.8, 16.36], [4.4, 2.56, 16.4], [5.87, 5.19, 16.36], [8.88, 6.94, 17.57], [5.9, 1.69, 17.66], [7.37, 4.29, 17.57], [11.88, 6.92, 17.61], [8.92, 1.7, 17.6], [10.42, 4.3, 17.57], [5.88, 6.92, 17.6], [2.9, 1.69, 17.65], [4.38, 4.3, 17.66], [8.88, 7.8, 1.34], [2.14, 1.25, 1.4], [13.42, 7.81, 1.4], [6.67, 1.26, 1.34], [6.66, 3.88, 1.3], [4.39, 5.18, 1.34], [11.17, 3.88, 1.34], [8.9, 5.18, 1.3], [10.03, 5.84, 3.64], [7.75, 7.14, 3.62], [5.52, 5.84, 3.62], [12.26, 7.14, 3.64], [7.8, 1.93, 3.62], [5.53, 3.22, 3.63], [3.3, 1.92, 3.64], [10.03, 3.22, 3.62], [11.19, 3.88, 5.91], [8.89, 5.18, 5.88], [6.66, 3.88, 5.89], [4.39, 5.18, 5.92], [13.4, 7.8, 5.9], [6.67, 1.26, 5.92], [8.9, 7.82, 5.91], [2.16, 1.26, 5.91], [3.3, 1.93, 8.18], [10.04, 3.23, 8.17], [7.82, 1.9, 8.22], [5.53, 3.22, 8.22], [5.51, 5.87, 8.22], [12.31, 7.17, 8.26], [10.06, 5.86, 8.12], [7.76, 7.14, 8.17], [8.96, 7.79, 10.51], [6.9, 1.1, 10.53], [6.62, 3.86, 10.48], [4.36, 5.46, 10.52], [11.19, 3.95, 10.51], [8.93, 5.21, 10.21], [1.88, 1.1, 10.59]], "top_of_the_easiest_route_A": [[2.15, 1.26, 22.36], [6.65, 1.26, 22.34], [4.37, 5.17, 22.34], [8.89, 5.18, 22.28], [10.4, 6.06, 18.76], [7.42, 0.82, 18.83], [8.9, 3.42, 18.77], [4.37, 6.05, 18.83], [1.39, 0.82, 18.82], [2.88, 3.44, 18.83], [7.36, 6.06, 18.77], [4.41, 0.82, 18.83], [5.9, 3.44, 18.82], [8.89, 5.18, 19.73], [10.36, 7.77, 19.97], [7.42, 2.59, 19.98], [11.87, 5.18, 19.97], [13.38, 7.79, 20.06], [10.4, 2.57, 19.94], [5.91, 5.18, 19.98], [7.37, 7.78, 19.94], [4.42, 2.57, 20.03], [4.37, 2.55, 22.5], [11.16, 3.83, 22.22], [8.94, 2.5, 22.19], [6.61, 3.85, 22.22], [6.58, 6.55, 22.19], [13.4, 7.81, 22.52], [11.2, 6.52, 22.19], [8.84, 7.82, 22.22], [6.64, 6.49, 1.33], [11.13, 6.49, 1.37], [4.42, 2.58, 1.36], [8.92, 2.57, 1.33], [7.78, 4.54, 3.6], [3.27, 4.54, 3.61], [5.56, 0.61, 3.6], [1.04, 0.62, 3.62], [8.92, 2.58, 5.85], [4.41, 2.56, 5.86], [11.16, 6.49, 5.85], [6.65, 6.51, 5.86], [0.96, 0.64, 8.13], [5.66, 0.62, 8.14], [3.27, 4.61, 8.16], [7.76, 4.46, 8.14], [6.58, 6.47, 10.46], [11.17, 6.47, 10.39], [4.41, 2.68, 10.52], [8.91, 2.6, 10.42], [4.4, 2.56, 13.03], [5.86, 5.14, 12.73], [7.33, 7.81, 12.81], [7.37, 2.57, 12.75], [8.87, 5.16, 12.69], [10.4, 7.81, 12.82], [10.43, 2.56, 12.76], [11.92, 5.16, 12.77], [13.38, 7.8, 12.68], [5.92, 1.68, 13.98], [7.38, 4.3, 13.9], [8.87, 6.92, 13.9], [8.91, 1.69, 13.91], [10.4, 4.3, 13.89], [11.9, 6.92, 13.92], [2.87, 1.68, 13.99], [4.38, 4.32, 13.98], [5.85, 6.91, 13.92], [4.39, 0.79, 15.17], [5.92, 3.44, 15.17], [7.38, 6.04, 15.08], [7.41, 0.82, 15.13], [8.9, 3.44, 15.06], [10.38, 6.04, 15.08], [1.39, 0.82, 15.13], [2.85, 3.44, 15.16], [4.36, 6.04, 15.12], [10.39, 7.79, 16.37], [7.41, 2.55, 16.37], [8.88, 5.18, 16.33], [13.38, 7.79, 16.37], [10.4, 2.55, 16.37], [11.91, 5.19, 16.37], [7.34, 7.79, 16.37], [4.4, 2.56, 16.41], [5.87, 5.19, 16.37], [8.88, 6.94, 17.57], [5.9, 1.69, 17.66], [7.37, 4.29, 17.57], [11.88, 6.92, 17.62], [8.92, 1.7, 17.61], [10.42, 4.3, 17.57], [5.87, 6.92, 17.61], [2.9, 1.69, 17.65], [4.38, 4.3, 17.66], [8.88, 7.8, 1.33], [2.14, 1.25, 1.39], [13.42, 7.81, 1.4], [6.67, 1.27, 1.33], [6.66, 3.88, 1.3], [4.39, 5.18, 1.34], [11.17, 3.88, 1.34], [8.9, 5.18, 1.3], [10.03, 5.83, 3.63], [7.75, 7.14, 3.6], [5.53, 5.85, 3.64], [12.27, 7.14, 3.62], [7.8, 1.94, 3.61], [5.53, 3.22, 3.65], [3.3, 1.93, 3.63], [10.04, 3.24, 3.62], [11.21, 3.87, 5.95], [8.87, 5.19, 5.92], [6.64, 3.9, 5.9], [4.4, 5.17, 5.92], [13.41, 7.81, 5.88], [6.68, 1.28, 5.88], [8.96, 7.75, 5.83], [2.11, 1.34, 5.85], [3.3, 0.5, 7.78], [10.11, 3.2, 8.18], [7.79, 1.97, 8.17], [5.43, 3.21, 8.22], [5.6, 5.86, 8.17], [12.29, 7.11, 8.11], [10.0, 5.88, 8.11], [2.06, 1.3, 10.46], [13.39, 7.77, 10.21], [6.81, 1.22, 10.54], [6.66, 3.9, 10.47], [4.35, 5.26, 10.5], [11.19, 3.89, 10.44], [8.9, 5.15, 10.19], [8.85, 7.82, 10.46]]}, "run_times": ["search for forms and paths on the learned potential PET-MAD (134 atoms): 1,389 s on 16 vCPUs (AMD EPYC).", "r²SCAN relaxations of forms, paths and saddles in the DFT code, 12 runs (134 atoms): 12 to 122 s each on one H100.", "force constants on the learned potential PET-MAD, from which DFT's optimiser starts, 8 runs (134 atoms): 34 to 184 s each on 8 vCPUs (AMD EPYC, Intel Xeon).", "search for forms and paths on the learned potential PET-MAD, 12 runs (80 to 134 atoms): 3 to 320 s each on 8 vCPUs (AMD EPYC, Intel Xeon).", "r²SCAN single point, with a search for lower electronic states, in the DFT code, 9 runs (134 to 432 atoms): 36 to 51 s each on one H100.", "PBEsol stresses of the perfect crystal, for its lattice, in the DFT code (3 atoms): 22 s on 16 vCPUs (AMD EPYC).", "PBEsol single point, with a search for lower electronic states, in the DFT code, 4 runs (134 to 432 atoms): 25 to 29 s each on one H100.", "RPBE stresses of the perfect crystal, for its lattice, in the DFT code (3 atoms): 25 s on 16 vCPUs (AMD EPYC).", "RPBE single point, with a search for lower electronic states, in the DFT code, 4 runs (134 to 432 atoms): 22 to 31 s each on one H100.", "r²SCAN single point, with a search for lower electronic states, in the DFT code (135 atoms): 47 s on one H200.", "PBEsol single point, with a search for lower electronic states, in the DFT code (135 atoms): 23 s on one H200.", "RPBE single point, with a search for lower electronic states, in the DFT code (135 atoms): 27 s on one H200.", "r²SCAN relaxations of forms, paths and saddles in the DFT code, 4 runs (80 atoms): 157 to 500 s each on 8 vCPUs (AMD EPYC 9755).", "r²SCAN single point, with a search for lower electronic states, in the DFT code, 8 runs (80 to 81 atoms): 194 to 591 s each on 8 vCPUs (AMD EPYC, AMD EPYC 9755).", "PBEsol single point, with a search for lower electronic states, in the DFT code, 5 runs (80 to 81 atoms): 87 to 223 s each on 8 vCPUs (AMD EPYC, AMD EPYC 9755).", "RPBE single point, with a search for lower electronic states, in the DFT code, 5 runs (80 to 81 atoms): 78 to 267 s each on 8 vCPUs (AMD EPYC, AMD EPYC 9755).", "r²SCAN relaxation (80 atoms): 41 s on 8 vCPUs (AMD EPYC).", "r²SCAN relaxation (431 atoms): 15 s on one H100."]}